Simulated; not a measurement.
{"series": "The 180° wall on (10-10), the zigzag inversion boundary IDB*, in GaN, on its own relaxed lattice, with a defect at (0.333, 0.667, 0) and (−0.333, 0.333, 0) of the non-polar parent's cell, in a supercell of 216 sites", "what_changes": "the defect", "about": "These values are gathered from the members' own records, and the series may have further members that aren't given here. A pair of members is compared in the methods that have both. The methods disagree on it if two put it in opposite orders, each by more than any stated margin, and it's otherwise too close to tell if one is within that margin. Signs are counted likewise. A percentage is null where the mean size is within the margin. Agreement between methods doesn't show that they're right.", "quantities": [{"quantity": "the defect's binding energy to the wall, in eV", "methods_and_checks": ["Plane-wave PAW DFT at 0 K in the DFT code. The structures are r²SCAN+rVV10's, and the other methods are single points on those, scaled to their own lattices. No measured binding energy was found. In cells of 1.5 to 2.25 times the area, those of 54 cases in wurtzites changed on average by 7% of their mean size (one more took another form), three in PbTiO₃ by 27% and nine in HfO₂ by 23%."], "members": [{"member": "Mg in place of Ga paired with O in place of N, neutral", "r²SCAN+rVV10": 0.302, "r²SCAN": 0.294, "PBEsol": 0.285, "LDA": 0.305, "HSE06": 0.294}, {"member": "Sc in place of Ga paired with O in place of N, with a charge of +1", "r²SCAN+rVV10": 0.286, "r²SCAN": 0.274, "PBEsol": 0.271, "LDA": 0.294, "HSE06": 0.27}, {"member": "Sc in place of Ga paired with a vacancy of N, with a charge of +1", "r²SCAN+rVV10": 0.413, "r²SCAN": 0.395, "PBEsol": 0.382, "LDA": 0.41, "HSE06": 0.393}, {"member": "a vacancy of Ga paired with O in place of N, with a charge of −2", "r²SCAN+rVV10": 0.682, "r²SCAN": 0.665, "PBEsol": 0.652, "LDA": 0.688, "HSE06": 0.67}], "agreement": {"margin": 0.02, "all methods": {"on_each_member's_sign": {"agree": 4, "disagree": 0}, "on_each_pair's_order": {"agree": 5, "disagree": 0, "too_close_to_tell": 1}}, "r²SCAN against r²SCAN+rVV10": {"on_each_member's_sign": {"agree": 4, "disagree": 0}, "on_each_pair's_order": {"agree": 5, "disagree": 0, "too_close_to_tell": 1}, "mean_difference": -0.0137, "mean_absolute_difference_as_percent_of_the_mean_size": 3.3, "mean_absolute_difference_in_changes_between_members_as_percent_of_their_mean_size": 2.7}, "PBEsol against r²SCAN+rVV10": {"on_each_member's_sign": {"agree": 4, "disagree": 0}, "on_each_pair's_order": {"agree": 5, "disagree": 0, "too_close_to_tell": 1}, "mean_difference": -0.0232, "mean_absolute_difference_as_percent_of_the_mean_size": 5.5, "mean_absolute_difference_in_changes_between_members_as_percent_of_their_mean_size": 4.7}, "LDA against r²SCAN+rVV10": {"on_each_member's_sign": {"agree": 4, "disagree": 0}, "on_each_pair's_order": {"agree": 5, "disagree": 0, "too_close_to_tell": 1}, "mean_difference": 0.0035, "mean_absolute_difference_as_percent_of_the_mean_size": 1.2, "mean_absolute_difference_in_changes_between_members_as_percent_of_their_mean_size": 2.8}, "HSE06 against r²SCAN+rVV10": {"on_each_member's_sign": {"agree": 4, "disagree": 0}, "on_each_pair's_order": {"agree": 5, "disagree": 0, "too_close_to_tell": 1}, "mean_difference": -0.014, "mean_absolute_difference_as_percent_of_the_mean_size": 3.3, "mean_absolute_difference_in_changes_between_members_as_percent_of_their_mean_size": 3.1}}}, {"quantity": "the highest climb to pass the defect, in the harder direction, less the clean wall's barrier, in eV", "methods_and_checks": ["Plane-wave PAW DFT at 0 K in the DFT code. The structures are r²SCAN+rVV10's, and the other methods are single points on those, scaled to their own lattices. These barriers are for a periodic cell, and none has been checked against a measurement. In AlN eight defects' effects on one changed by 100% of their mean size, on average, in a cell of twice the area. The wall was held flat, so that all the rows of atoms in one plane reverse together. A wall that moves row by row meets lower barriers."], "members": [{"member": "Mg in place of Ga paired with O in place of N, neutral", "r²SCAN+rVV10": 0.308, "r²SCAN": 0.314, "PBEsol": 0.298, "LDA": 0.309, "HSE06": 0.319}, {"member": "Sc in place of Ga paired with O in place of N, with a charge of +1", "note": "Band 1 didn't fully converge, and the largest force at its top is 0.01 eV/Å.", "r²SCAN+rVV10": 0.305, "r²SCAN": 0.292, "PBEsol": 0.286, "LDA": 0.312, "HSE06": 0.287}, {"member": "Sc in place of Ga paired with a vacancy of N, with a charge of +1", "r²SCAN+rVV10": 0.428, "r²SCAN": 0.411, "PBEsol": 0.393, "LDA": 0.422, "HSE06": 0.412}, {"member": "a vacancy of Ga paired with O in place of N, with a charge of −2", "r²SCAN+rVV10": 0.79, "r²SCAN": 0.78, "PBEsol": 0.734, "LDA": 0.781, "HSE06": 0.799}], "agreement": {"margin": 0.02, "all methods": {"on_each_member's_sign": {"agree": 4, "disagree": 0}, "on_each_pair's_order": {"agree": 5, "disagree": 0, "too_close_to_tell": 1}}, "r²SCAN against r²SCAN+rVV10": {"on_each_member's_sign": {"agree": 4, "disagree": 0}, "on_each_pair's_order": {"agree": 5, "disagree": 0, "too_close_to_tell": 1}, "mean_difference": -0.0085, "mean_absolute_difference_as_percent_of_the_mean_size": 2.5, "mean_absolute_difference_in_changes_between_members_as_percent_of_their_mean_size": 4.6}, "PBEsol against r²SCAN+rVV10": {"on_each_member's_sign": {"agree": 4, "disagree": 0}, "on_each_pair's_order": {"agree": 5, "disagree": 0, "too_close_to_tell": 1}, "mean_difference": -0.03, "mean_absolute_difference_as_percent_of_the_mean_size": 6.6, "mean_absolute_difference_in_changes_between_members_as_percent_of_their_mean_size": 9.8}, "LDA against r²SCAN+rVV10": {"on_each_member's_sign": {"agree": 4, "disagree": 0}, "on_each_pair's_order": {"agree": 5, "disagree": 0, "too_close_to_tell": 1}, "mean_difference": -0.00175, "mean_absolute_difference_as_percent_of_the_mean_size": 1.3, "mean_absolute_difference_in_changes_between_members_as_percent_of_their_mean_size": 3.5}, "HSE06 against r²SCAN+rVV10": {"on_each_member's_sign": {"agree": 4, "disagree": 0}, "on_each_pair's_order": {"agree": 5, "disagree": 0, "too_close_to_tell": 1}, "mean_difference": -0.0035, "mean_absolute_difference_as_percent_of_the_mean_size": 2.9, "mean_absolute_difference_in_changes_between_members_as_percent_of_their_mean_size": 7.1}}}]}